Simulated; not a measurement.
{"formula": "SrPtAl2Ge", "space_group": "I4mm", "property": "plasma frequency and Fermi velocity", "method": {"name": "r²SCAN", "program": "The DFT code and BoltzTraP2 26.3.1", "known_error": "In our tests on 28 metals, its plasma frequencies missed the measured ones by 13% in the median and were mostly too high, most of all in the magnets Fe and FeSn, at 1.7 and 2.6 times the measured."}, "notes": ["BoltzTraP2 interpolated the bands from 187 irreducible k-points. The sums over the Fermi surface are at 300 K, without spin–orbit coupling. The plasma frequency is Drude's, unscreened. All electrons are taken to have one mean free path λ, which isn't calculated. Correlations that make electrons heavier are left out."], "structure": {"cell": {"a": 4.235, "c": 11.227}, "sites": [["Sr", "2a", 0, 0, 0], ["Pt", "2a", 0, 0, 0.3632], ["Al", "4b", 0, 0.5, 0.2474], ["Ge", "2a", 0, 0, 0.5971]], "relaxed_in": "r²SCAN", "starting_structure": "a guess, made by putting other elements into another crystal's structure, and relaxing or resizing it with learned potentials"}, "values": {"plasma_frequency_eV": 4.6, "rms_fermi_velocity_1e5_m_per_s": 7.52, "resistivity_times_mean_free_path_1e-16_ohm_m2": 18.1, "lowest_plasma_frequency_eV": 3.72, "highest_plasma_frequency_eV": 4.99, "resistivity_times_mean_free_path_along_best_axis_1e-16_ohm_m2": 15.8, "resistivity_times_mean_free_path_along_worst_axis_1e-16_ohm_m2": 25.7}, "ground_state": {"method": "r²SCAN", "program": "dft", "energy_above_hull_meV_per_atom": 0, "magnetic_order": "none"}, "notes_on_the_results": {"notes": ["The plasma frequency is 4.99 eV in the ab plane and 3.72 along c, with a root mean square of 4.60. On their own k-mesh, these sums have 0.29 states per eV and atom at the Fermi level.", "The resistivity times λ is 15.8 × 10⁻¹⁶ Ω m² in the ab plane and 25.7 along c, with a harmonic mean of 18.1."]}, "run_times": {"this_property": ["r²SCAN single point with band energies, 3 runs (5 atoms, 512 k-points): from 17 s (bands at 89 k-points) to 30 s (bands at 320 k-points) on 4 vCPUs (AMD EPYC), summing to 69 s.", "BoltzTraP2, band interpolation and Boltzmann transport, 2 runs (5 atoms, 3 bands): 9 s (89 irreducible k-points) and 9 s (187 irreducible k-points) on 4 vCPUs (AMD EPYC).", "Together these used 5.8 vCPU-minutes."]}}